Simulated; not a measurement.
{"title": "A molecule breaks one of a surface atom's bonds (the etchant: HI; the proton's relay: none; the surface: Ge(110), with one H on each top Ge atom; the site: 1; the bond: to *Ge (a back bond); the atom's end groups: I₃; the atom's bonds to the solid: 1; the earlier steps: 2 × HI)", "sort": "a molecule breaks one of a surface atom's bonds", "series": [{"series": "A molecule breaks one of a surface atom's bonds (the proton's relay: none; the surface: Ge(110), with one H on each top Ge atom; the site: 1; the bond: to *Ge (a back bond); the atom's end groups: I₃; the atom's bonds to the solid: 1; the earlier steps: 2 × HI)", "what_changes": "the etchant", "here": "HI"}, {"series": "A molecule breaks one of a surface atom's bonds (the etchant: HI; the proton's relay: none; the atom's end groups: I₃; the atom's bonds to the solid: 1; the earlier steps: 2 × HI; the kind of bond: one to the solid)", "what_changes": "the surface and its site", "here": "Ge(110), with one H on each top Ge atom; site 1; (*Ge)GeI₃; bond to *Ge (a back bond)"}, {"series": "A molecule breaks one of a surface atom's bonds (the etchant: HI; the proton's relay: none; the surface: Ge(110), with one H on each top Ge atom; the site: 1; the atom's end groups at first: I; the kind of bond: one to the solid; the earlier steps' gas: HI)", "what_changes": "the number of earlier steps on that atom, and where an atom has unlike bonds the one that breaks", "here": "2, (*Ge)GeI₃, bond to *Ge (a back bond)"}, {"series": "A molecule breaks one of a surface atom's bonds (the etchant: HX; the proton's relay: none; the surface: Ge(110), with one H on each top Ge atom; the site: 1; the bond: to *Ge (a back bond); the atom's end groups: X₃; the atom's bonds to the solid: 1; the earlier steps: 2 × HX)", "what_changes": "the halogen X", "here": "I"}], "method": "The structures were to be converged with r²SCAN+rVV10 on a slab, in VASP 6.6.1, after any search for them with a learned potential.", "no_result": "The step wasn't searched, since the product of the earlier step (*Ge)(*GeH)GeI₂ + HI(g) → (*Ge)GeI₃ + *GeH₂ rearranged as it relaxed. ", "run_times": ["r²SCAN+rVV10 relaxation in VASP, with the learned potential PET-MAD choosing the steps, 6 runs (84 to 88 atoms): 409 to 2,750 s each on 32 vCPUs (AMD EPYC, Intel Xeon).", "r²SCAN+rVV10 single point in VASP, after a rough start in RPBE, 6 runs (84 to 88 atoms): 251 to 2,674 s each on 32 vCPUs (AMD EPYC).", "search for the lowest product with the learned potential PET-MAD and D3(BJ), 3 runs (86 to 88 atoms): 158 to 231 s each on 16 vCPUs (AMD EPYC, Intel Xeon).", "r²SCAN+rVV10 relaxation of a molecule in VASP, with the learned potential PET-MAD choosing the steps (2 atoms): 52 s on 8 vCPUs (AMD EPYC).", "r²SCAN+rVV10 single point of a molecule in VASP, after a rough start in RPBE (2 atoms): 125 s on 8 vCPUs (AMD EPYC)."]}